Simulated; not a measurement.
{"formula": "Ra2Cu2PuSe5", "space_group": "C2/m", "property": "effective masses", "method": {"name": "r²SCAN+rVV10 without spin–orbit coupling or phonons, as the bare bands' conductivity masses, averaged over each edge's carriers at 300 K", "program": "The DFT code and BoltzTraP2 26.3.1", "known_error": "We have no test on magnets or on bands as narrow as its electrons', whose masses depend strongly on the functional, and whose real carriers often hop as small polarons."}, "notes": ["A carrier's mass is the harmonic mean over directions.", "The distance to the next band is the least at one k-point, among the states within 0.1 eV of the edge.", "The masses are averaged over magnetic domains.", "The moments are held in their order, which a real crystal may have lost at 300 K. Another order, even of nearly the same energy, can halve or double a heavy mass.", "In reality an actinide's 5f bands are much changed by spin–orbit coupling and by correlation, which are left out, so the figures for any edge that is made of them are only a rough guide.", "The remaining notes are on the crystal's structure and ground state.", "Nearly all the compounds of Ra from which the hull is built are copies of like elements' compounds, so a missing competing phase is likelier than usual.", "A partly filled 5f shell has several states in r²SCAN, and a calculation can end in one that is up to 0.1 eV per atom above the lowest, with another gap and another ranking of the magnetic orders.", "r²SCAN puts the filled 5f levels of plutonium too high and the empty ones too low, so the real gap may be much wider than r²SCAN's.", "The ground state's band edges weren't searched for again with spin–orbit coupling, so its gap with that may be too wide. The ground state's two gaps alone don't show whether spin–orbit coupling has inverted the bands.", "r²SCAN+rVV10 can choose the wrong magnetic order, or give one to a crystal that really has none."], "caution": "Some of these results are doubtful; see the notes after them.", "values": {"electron_mass_mₑ": 4.6, "electron_masses_by_direction_mₑ": {"at 10° from the normal to the ab plane": 2.0, "at 10° from a": 12, "along b": 12}, "electron_density_of_states_mass_mₑ": 5.6, "effective_density_of_conduction_states_at_300_K_per_cm3": 3.3e+20, "distance_to_the_next_conduction_band_of_its_spin_eV": 0.06, "hole_mass_mₑ": 1.8, "hole_masses_by_direction_mₑ": {"along b": 1.4, "at 12° from c": 1.4, "at 12° from the normal to the bc plane": 6.1}, "hole_density_of_states_mass_mₑ": 3.0, "effective_density_of_valence_states_at_300_K_per_cm3": 1.3e+20, "distance_to_the_next_valence_band_of_its_spin_eV": 0.01}, "structure": {"cell": {"a": 14.336, "b": 4.268, "c": 9.738, "beta": 115.6}, "sites": [["Ra", "4i", 0.1775, 0, 0.702], ["Cu", "4i", 0.4503, 0, 0.7092], ["Pu", "2a", 0, 0, 0], ["Se", "2d", 0, 0.5, 0.5], ["Se", "4i", 0.1417, 0, 0.31], ["Se", "4i", 0.3872, 0, 0.0612]], "relaxed_in": "r²SCAN+rVV10", "starting_structure": "a guess, made by putting other elements into another crystal's structure, with its cell estimated from like compounds, by learned potentials and a fit to DFT's volumes"}, "ground_state": {"method": "r²SCAN+rVV10", "program": "dft", "energy_above_hull_meV_per_atom": 0, "magnetic_order": "antiferromagnetic"}, "notes_on_the_results": {"notes": ["The gap of these bands, 0.12 eV, is well under HSE06's, 0.24, so their edges may be other states than the real ones, or have other shapes.", "The magnetic cell is twice as large as the crystal's primitive cell. That folds the bands, so the next band can be the same one, brought from another wavevector.", "The remaining notes are on the crystal's structure and ground state.", "The ground state's moments on plutonium are the spins alone, without the orbital moments that spin–orbit coupling brings. The real moments on plutonium, and their order, may be quite different, or they may vanish.", "In its magnetic order, a distortion shifts atoms by up to 0.01 Å, which is averaged out in the structure that is given."]}, "run_times": {"this_property": ["r²SCAN+rVV10 single point with band energies, 5 runs (20 atoms, 200 k-points, spin-polarised): from 3.7 min (bands at 62 k-points) to 18 min (bands at 272 k-points) on 16 vCPUs, summing to 69 min.", "BoltzTraP2, band interpolation and Boltzmann transport (20 atoms, 14 bands, 594 irreducible k-points): 8 s on 4 vCPUs (Intel Xeon).", "Together these used 19 vCPU-hours."]}}